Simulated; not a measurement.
{"kind": "a ferroelectric domain wall in a random alloy", "material": "Zr₀.₉₄₄Ce₀.₀₅₆O₂", "phase": "the polar orthorhombic phase (Pca2₁), with its long axis a, its polar and spacer layers of oxygen stacked along b, and its polar axis c. Its non-polar parent is taken as the cubic fluorite", "condition": "on its own relaxed lattice", "wall": "180° wall on (010), with the tetragonal pattern kept and the polar layers in register", "domains": "B is A under the operation (−a,b,−c) about a cation's site of the cubic fluorite. The tetragonal pattern is the oxygen columns' alternating shift along a.", "route": "As the wall moves, each oxygen stays within its own tetrahedron of cations.", "method": "Plane-wave PAW DFT at 0 K, with no applied field and no zero-point energy, in the DFT code, whose builds are named with the runs below. The main method is r²SCAN+rVV10, on whose forces the structures were relaxed. The periodic cell has 216 sites and two walls, and is 46 Å long. It holds one random arrangement (number 1), with the guests spread evenly over the planes, and its lattice is the single domain's, relaxed in the host's shape. The wall's energy is the mean of four walls, from two cells in which the domains have changed places, so that the alloy's local preference for either domain cancels. One wall was then put at four places, 5.1 Å apart, which climbing elastic bands join. The learned potential PET-MAD proposed starts and steps. It relaxed 6 shaken copies of each single domain, 11 of each place of the wall and several starting paths for each band, and DFT tried the lowest. A copy of a single domain in which a row had reversed wasn't counted, though in a rich alloy one can be lower. Here no two distinct places were left, so no band was run. The values in r²SCAN, PBEsol, LDA and HSE06 are single points on the main method's structures, stretched as each one's lattice of the pure host is, which tend to agree better than separate relaxations would. At this wall the LDA can favour the form halfway through a step, where it usually has no point. So its barriers, which count from a band's ends, can lie far under its highest climbs, as they did by 21 to 69% in three alloys that are rich in Zr. In a rich alloy the pure host's stretch leaves the other methods under stress. The DFT code's energies are on a shifted 2×2×1 k-mesh, at a cutoff of 540 eV (510 in HSE06). Its search for lower electronic states was on for each of those points, which were closed shells, without spin.", "no_result": "The walls didn't stay flat and in place: 9 rows reversed as the two cells relaxed.", "run_times": ["r²SCAN+rVV10 relaxation of the unit cell, with starts or steps proposed by the learned potential PET-MAD, and its Berry phases (12 atoms): 42 s on 8 vCPUs (AMD EPYC).", "r²SCAN+rVV10 relaxations and elastic bands of a clean wall in the DFT code, with starts or steps proposed by the learned potential PET-MAD and a rough term for long-range fields (108 atoms): 2,307 s on 16 vCPUs (AMD EPYC).", "r²SCAN+rVV10 single points, with a search for lower electronic states, 2 runs (108 to 216 atoms): 869 to 3,988 s each on 16 vCPUs (AMD EPYC, Intel Xeon).", "r²SCAN+rVV10 relaxations of the alloy's two single domains, in the DFT code, with starts or steps proposed by the learned potential PET-MAD (216 atoms): 618 s on 16 vCPUs (Intel Xeon).", "r²SCAN+rVV10 relaxations of the alloy with the wall at one place, in the DFT code, with starts or steps proposed by the learned potential PET-MAD, 5 runs (216 atoms): 457 to 1,503 s each on 16 vCPUs (Intel Xeon).", "r²SCAN relaxation of the unit cell, with starts or steps proposed by the learned potential PET-MAD, and its Berry phases (12 atoms): 49 s on 8 vCPUs (AMD EPYC).", "r²SCAN single points, with a search for lower electronic states (216 atoms): 1,645 s on 16 vCPUs (Intel Xeon).", "PBEsol relaxation of the unit cell, with starts or steps proposed by the learned potential PET-MAD, and its Berry phases (12 atoms): 51 s on 8 vCPUs (AMD EPYC).", "PBEsol single points, with a search for lower electronic states (216 atoms): 1,627 s on 16 vCPUs (Intel Xeon).", "LDA relaxation of the unit cell, with starts or steps proposed by the learned potential PET-MAD, and its Berry phases (12 atoms): 42 s on 8 vCPUs (AMD EPYC).", "LDA single points, with a search for lower electronic states (216 atoms): 1,319 s on 16 vCPUs (Intel Xeon).", "HSE06 relaxation of the unit cell, with starts or steps proposed by the learned potential PET-MAD (12 atoms): 51 s on 8 vCPUs (AMD EPYC).", "HSE06 single points, with a search for lower electronic states (216 atoms): 6,149 s on 32 vCPUs (AMD EPYC)."]}